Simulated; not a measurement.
{"property": "segregation of a dopant, solute or vacancy to a planar fault", "host": "CdS", "host_structure": "wurtzite", "fault": "I2 stacking fault on (0 0 0 1)", "guest": "F on a site of S, at a charge of +1", "series": ["Guests on sites of S at the I2 stacking fault on (0 0 0 1) in wurtzite CdS"], "definition": "A segregation energy is that of the cell with the guest at a site, less that with it at the reference, 13.1 Å from the fault's middle. A negative one means that the fault binds the guest. The cell has a uniform background of opposite charge, and no free carriers. The record is for this charge alone, which needn't be the stable one. The fault is polar: in r²SCAN an electron's potential energy steps by −0.079 eV across it, as the height rises towards the cation face. So a positive guest lies 0.079 eV higher anywhere above the fault, until free carriers screen the step. Its energies are shifted to count from the crystal on the other side, with the repeated cell's own field taken out. Every method takes r²SCAN's step, so they agree more than they otherwise would.", "method": "r²SCAN, with plane waves and PAW, in a fixed periodic cell of 192 sites, in which the faults lie 27 Å apart and the guest 14.4 Å from its images. The learned potential PET-MAD, which knows no charge, relaxed 20 starts, with the guest or its neighbours pushed off each site. r²SCAN relaxed every atom, from each ideal site and from a form off it, and from six pushes of the guest or a neighbour, shaken and without symmetry. The plane waves faded out smoothly about a cutoff of 570 eV, with Gaussian smearing of 0.01 eV, and energies are taken to zero width. The k-mesh was 2×2×1, shifted off Γ. The DFT code's search for lower electronic states ran on each final structure, and included magnetic ones. HSE06 and PBEsol repeated the main sites as single points on r²SCAN's structures, at 510 and 510 eV. The structures were scaled by 0.991 for PBEsol, which brings the pure host to that functional's own volume. There is no spin–orbit coupling, and no vibration or temperature. Neighbours are listed out to 3.10 Å, or to 1.22 times the nearest one's distance if that is more.", "known_errors": "No segregation energy has been checked against a measurement. Wider or longer cells moved ten guests' energies by 0.003 eV (3%) on average, and at most by 0.019. A search with about three times the starts, and harder shakes, changed one of 32 cases drawn at random by over 0.01 eV: an interstitial H, by 0.08. None of those guests had a lone pair.", "doubts": ["Some of these results are doubtful; see the notes after them."], "segregation_energy_on_the_site_nearest_the_fault's_middle_eV": {"r2SCAN": 0.047, "HSE06": 0.04, "PBEsol": 0.048}, "agreement": "The methods agree on the sign. They span 0.008, or 18% of their mean size.", "lowest_site_near_the_fault": {"height_ang": -3.8, "segregation_energy_eV": {"r2SCAN": 0.0, "HSE06": 0.0, "PBEsol": 0.001}}, "sites": [{"height_ang": -0.42, "segregation_energy_eV": {"r2SCAN": 0.047, "HSE06": 0.04, "PBEsol": 0.048}, "r2SCAN": {"without_the_guest": {"stacking": "cubic", "neighbours_ang": "3 Cd at 2.545, 1 Cd at 2.550", "bader_charge_e": -0.94}, "neighbours_ang": "3 Cd at 2.379", "move_off_the_site_ang": 0.48, "bader_charge_e": -0.8, "gap_on_a_mesh_that_misses_the_band_edges_eV": 1.95}}, {"height_ang": 2.97, "segregation_energy_eV": {"r2SCAN": 0.09, "HSE06": 0.09, "PBEsol": 0.088}, "r2SCAN": {"without_the_guest": {"stacking": "cubic", "neighbours_ang": "4 Cd at 2.547", "bader_charge_e": -0.94}, "neighbours_ang": "2 Cd at 2.368, 1 Cd at 2.391", "move_off_the_site_ang": 0.47, "bader_charge_e": -0.8, "gap_on_a_mesh_that_misses_the_band_edges_eV": 1.93}}, {"height_ang": -3.8, "segregation_energy_eV": {"r2SCAN": 0.0, "HSE06": 0.0, "PBEsol": 0.001}, "r2SCAN": {"without_the_guest": {"stacking": "hexagonal", "neighbours_ang": "3 Cd at 2.544, 1 Cd at 2.549", "bader_charge_e": -0.94}, "neighbours_ang": "2 Cd at 2.367, 1 Cd at 2.380", "move_off_the_site_ang": 0.48, "bader_charge_e": -0.8, "gap_on_a_mesh_that_misses_the_band_edges_eV": 1.99}}, {"height_ang": -10.57, "segregation_energy_eV": {"r2SCAN": 0.0}, "r2SCAN": {"without_the_guest": {"stacking": "hexagonal", "neighbours_ang": "4 Cd at 2.546", "bader_charge_e": -0.95}, "neighbours_ang": "2 Cd at 2.366, 1 Cd at 2.382", "move_off_the_site_ang": 0.48, "bader_charge_e": -0.8, "gap_on_a_mesh_that_misses_the_band_edges_eV": 2.02}}, {"height_ang": 13.12, "role": "the reference", "stands_at_eV": 0.079, "r2SCAN": {"without_the_guest": {"stacking": "hexagonal", "neighbours_ang": "4 Cd at 2.546", "bader_charge_e": -0.95}, "neighbours_ang": "2 Cd at 2.367, 1 Cd at 2.382", "move_off_the_site_ang": 0.48, "bader_charge_e": -0.8, "gap_on_a_mesh_that_misses_the_band_edges_eV": 2.0}}], "clean_fault_r2SCAN": {"energy_mJ_per_m2": 12.5, "expansion_along_the_normal_ang": 0.011, "volume_for_each_site_ang3": 25.41}, "perfect_crystal_r2SCAN": {"space_group": "P6_3mc (186)", "unstrained_cell_to_which_the_indices_refer": {"a_ang": 4.164, "b_ang": 4.164, "c_ang": 6.765, "alpha": 90.0, "beta": 90.0, "gamma": 120.0}, "bulk_modulus_at_fixed_shape_and_sites_GPa": 60, "unstrained_gap_eV": 1.64}, "structures_r2SCAN": {"about": "The atoms are those nearest the guest, in Å from it, with z along the fault's normal.", "cell_ang": [[12.492, -7.212, 0.0], [0.0, 14.424, 0.0], [-2.082, -1.202, 27.071]], "at_a_height_of_-0.42_ang": ["F 0.000 0.000 0.000", "Cd 2.028 1.171 0.421", "Cd 0.000 -2.341 0.421", "Cd -2.027 1.171 0.421", "Cd 0.000 0.000 -3.650", "S 0.000 -2.366 2.929", "S -2.049 1.183 2.929", "S 2.049 1.183 2.930", "S 2.030 3.541 -0.477", "S 4.081 -0.013 -0.477", "S -2.052 -3.528 -0.477", "S 2.052 -3.528 -0.477", "S -4.081 -0.013 -0.477", "S -2.030 3.541 -0.477", "Cd -2.108 -1.217 3.796", "Cd 0.000 2.433 3.796", "Cd 2.107 -1.217 3.796", "S -2.127 -1.228 -3.875", "S 0.000 2.456 -3.876", "S 2.126 -1.227 -3.876"], "at_the_reference": ["F 0.000 0.000 0.000", "Cd -1.707 -1.357 0.920", "Cd 0.321 2.157 0.920", "Cd 0.311 -0.180 -2.355", "Cd 2.913 -1.682 1.158", "S -3.779 -0.182 0.124", "S -1.732 3.364 0.124", "S -1.714 -1.419 -3.167", "S 0.372 2.194 -3.167", "S -1.644 -1.408 3.452", "S 0.398 2.128 3.452", "S 2.444 3.292 0.143", "S -1.629 -3.763 0.143", "S 2.402 -1.387 -3.120", "Cd 0.387 -0.223 4.408", "Cd -3.826 2.209 0.997", "Cd -3.824 -0.200 -2.429", "Cd -1.739 3.412 -2.430", "S 2.492 -1.438 3.579", "S 4.591 -0.193 0.135", "S 2.463 -3.880 0.135"]}, "notes_on_the_results": {"doubts": ["The guest or a neighbour lies off its site at the reference, and some sites have another form or direction, which feels its images differently. In five such cases, the DFT code's r²SCAN energies in a cell with twice the sites differed by 0.01 to 0.04 eV (2 to 28%) at the main site, and by up to 0.09 eV at others."]}, "run_times": ["r²SCAN relaxation of the perfect crystal, in the DFT code (4 atoms): 13 s on 8 vCPUs (AMD EPYC).", "r²SCAN relaxation of a fault, with single points of it and of the perfect crystal, in the DFT code, 2 runs (16 to 28 atoms): 48 to 84 s each on 16 vCPUs (AMD EPYC).", "a search of a guest's sites and forms on the learned potential PET-MAD (192 atoms): 60 s on 16 vCPUs (Intel Xeon).", "r²SCAN runs of the wide cell without a guest, in the DFT code, 2 runs (192 atoms): 44 to 212 s each on 16 vCPUs (AMD EPYC, Intel Xeon).", "r²SCAN relaxation and single point of a guest at one site, in the DFT code, 40 runs (192 atoms): 856 to 3,909 s each on 16 vCPUs (AMD EPYC, Intel Xeon).", "HSE06 single points on r²SCAN's structures, in the DFT code (192 atoms): 179 s on one H100.", "PBEsol search for the perfect crystal's volume, in the DFT code (4 atoms): 5 s on 8 vCPUs (AMD EPYC).", "PBEsol single points on r²SCAN's structures, in the DFT code, 4 runs (192 atoms): 417 to 569 s each on 16 vCPUs (AMD EPYC 9755, Intel Xeon, Intel Xeon 6975P-C)."]}